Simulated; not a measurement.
{"property": "how strain changes a point defect's energies", "host": "crystalline InGaZnO4 with Ga and Zn ordered", "formula": "InGaZnO4", "defect": "W on a site of Ga", "symbol": "W_Ga", "method": "Plane-wave PAW DFT, in a supercell of 168 sites with one k-point away from Γ, Gaussian smearing of 0.01 eV and no symmetry, at 0 K and without vibrations, dispersion or spin–orbit coupling. Each charge starts from its own lowest site, structure and spin, which a search of many sites, rebonded shapes and random moves had found in r²SCAN and HSE06, without strain. HSE06 relaxed the atoms to 0.005 eV/Å without strain, and to 0.01 at each strain of the series. DD-r²SCAN and r²SCAN each moved the atoms again, without strain. Each method has its own lattice and elastic constants, and its cutoff's middle is 510 eV in HSE06, 570 eV in DD-r²SCAN and 570 eV in r²SCAN. DD-r²SCAN is a dielectric-dependent global hybrid on r²SCAN, whose 24.7% of exact exchange is the inverse of r²SCAN's optical permittivity. Each relaxed cell was searched for lower electronic states, with an open shell's net spin held. A strained one starts from the unstrained structure and magnetic order, so another form may come lower under strain. Dipoles come from the stress less the perfect supercell's, averaged over the defect's own symmetry. Charged formation energies have Kumagai and Oba's correction, with r²SCAN's static permittivity and its slope in the strain. Their dipoles take the band edge's own slope, in place of the program's estimated offset.", "known_error": "Against measurements, and as a share of their mean size, HSE06 missed the volumes of 12 dopants in Si, Ge, GaAs and diamond by 20% on average, the pressure shifts of 16 levels in Si, Ge, GaAs and InP by 19%, and the traceless dipoles of 6 defects in Si and diamond by 26%, with every clear sign right. Most of those levels' shifts are largely the band's own. No other host was checked, and so no oxide or nitride.", "definitions": "Strain and stress are positive in tension. The conventional cell's a lies along x and its b in the plane of x and y, and tensors are listed as xx, yy, zz, yz, xz and xy. The elastic dipole is minus the formation energy's slope in the strain, with the atoms' chemical potentials fixed. The relaxation volume is that energy's slope in the pressure, where 1 Å³ is 6.24 meV/GPa. It's the crystal's change of volume at a fixed number of sites. An atom's listed neighbours are only its nearest, and may leave out bonds that are over about a tenth longer. A charged defect's values depend on where its electrons go, and have the Fermi level tied to the valence band's top unless they name the conduction band. Where a strain splits either edge, dipoles and slopes take its mean, while the series takes the highest valence state and the lowest conduction one. Under biaxial strain the crystal is a film on the named plane with a free face, and under uniaxial stress a bar along the named direction with free sides, both by linear elasticity. The values hold only for the printed form and its copies under the host's symmetry. Any form on an unlike site or along an unlike bond wasn't strained, though it can lie close in energy and have slopes of the other sign.", "notes": ["All the methods share a supercell and k-point that needn't have the host's symmetry. Where an unpaired electron has nearly equal orbitals to choose from, that can pick one or turn the dipole."], "host_crystal": {"space_group": "P2/m", "a_b_c_Å": {"HSE06": [5.751, 3.292, 8.862], "DD-r²SCAN": [5.718, 3.272, 8.774], "r²SCAN": [5.758, 3.296, 8.828]}, "β_in_HSE06_degrees": 103.1, "volume_per_atom_Å3": {"HSE06": 11.67, "DD-r²SCAN": 11.42, "r²SCAN": 11.65}, "bulk_modulus_GPa": {"HSE06": 171, "DD-r²SCAN": 189, "r²SCAN": 176}, "elastic_constants_in_HSE06_GPa": {"C11": 278, "C12": 146, "C13": 133, "C15": 8, "C22": 283, "C23": 132, "C25": -10, "C33": 206, "C35": 2, "C44": 73, "C46": -11, "C55": 71, "C66": 66}, "band_gap_eV": {"HSE06": 3.03, "DD-r²SCAN": 4.2, "r²SCAN": 1.79}, "gap_under_pressure_meV_per_GPa": {"HSE06": 23.1, "DD-r²SCAN": 23.0, "r²SCAN": 19.7}, "dipole_to_add_per_unit_charge_for_the_conduction_band_in_HSE06_eV": [6.1, 8.3, 1.0, 0.0, 0.0, 0.0]}, "states": [{"charge": 3, "net_spin_μB": 0, "structure_in_HSE06": {"point_group_within_0.1_Å": "m", "in_words": "One W has 4 O at 1.77 to 1.82 Å and 1 O at 2.11 Å, and lies on a site of Ga, which in the perfect crystal has 5 neighbours at a mean 1.95 Å.", "nearest_atoms_Å": ["W 0.00 0.00 0.00", "O -1.77 0.01 -0.11", "O 0.86 1.58 -0.19", "O 0.87 -1.58 -0.18", "O 0.06 0.00 1.82", "O -0.07 0.00 -2.11"]}, "Bader_charges_and_volumes_in_HSE06": "W +3.11 e and 9.8 Å³; the perfect host's Ga +1.99 e and 8.0 Å³; the perfect host's In +1.98 e and 11.6 Å³; the perfect host's O -1.33 e and 13.1 Å³; the perfect host's Zn +1.35 e and 9.8 Å³", "elastic_dipole_eV": {"HSE06": [13.5, 8.0, 24.7, 0.0, 0.4, 0.0], "DD-r²SCAN": [14.0, 8.6, 26.3, 0.0, 0.1, 0.0], "r²SCAN": [14.0, 9.2, 26.6, 0.0, -0.5, 0.0]}, "relaxation_volume_Å3": {"HSE06": 16.9, "DD-r²SCAN": 15.9, "r²SCAN": 17.0}, "relaxation_volume_with_the_Fermi_level_at_the_conduction_band_Å3": {"HSE06": 28.0, "DD-r²SCAN": 26.9, "r²SCAN": 26.5}, "slopes_of_the_formation_energy": {"meV_per_%_of_biaxial_strain": {"(0 0 1)": {"HSE06": 103, "DD-r²SCAN": 98, "r²SCAN": 95}}, "meV_per_%_of_strain_under_uniaxial_stress": {"[1 0 0]": {"HSE06": 1, "DD-r²SCAN": -3, "r²SCAN": 0}}}}, {"charge": 2, "net_spin_μB": 1, "structure_in_HSE06": {"point_group_within_0.04_Å": "m", "in_words": "One W has 4 O at 1.84 to 1.94 Å and 1 O at 2.11 Å, and lies on a site of Ga, which in the perfect crystal has 5 neighbours at a mean 1.96 Å. The largest moments, in μB, are 0.73 on W.", "nearest_atoms_Å": ["W 0.00 0.00 0.00", "O 0.80 1.66 -0.11", "O 0.80 -1.66 -0.11", "O -1.85 0.01 -0.21", "O -0.05 0.00 1.93", "O -0.10 0.00 -2.11"]}, "Bader_charges_and_volumes_in_HSE06": "W +2.78 e and 11.2 Å³", "elastic_dipole_eV": {"HSE06": [7.9, 6.4, 16.9, 0.0, 0.4, 0.0], "DD-r²SCAN": [8.4, 7.1, 18.4, 0.0, 0.2, 0.0], "r²SCAN": [8.6, 7.5, 18.4, 0.0, 0.0, 0.0]}, "relaxation_volume_Å3": {"HSE06": 11.5, "DD-r²SCAN": 11.1, "r²SCAN": 11.8}, "relaxation_volume_with_the_Fermi_level_at_the_conduction_band_Å3": {"HSE06": 18.9, "DD-r²SCAN": 18.4, "r²SCAN": 18.1}, "slopes_of_the_formation_energy": {"meV_per_%_of_biaxial_strain": {"(0 0 1)": {"HSE06": 74, "DD-r²SCAN": 72, "r²SCAN": 65}}, "meV_per_%_of_strain_under_uniaxial_stress": {"[1 0 0]": {"HSE06": 16, "DD-r²SCAN": 15, "r²SCAN": 15}}}}, {"charge": 1, "net_spin_μB": 2, "structure_in_HSE06": {"point_group_within_0.04_Å": "m", "in_words": "One W has 5 O at 1.88 to 2.14 Å, and lies on a site of Ga, which in the perfect crystal has 5 neighbours at a mean 1.96 Å. The largest moments, in μB, are 1.52 on W.", "nearest_atoms_Å": ["W 0.00 0.00 0.00", "O -1.87 0.00 -0.25", "O 0.92 -1.70 -0.12", "O 0.92 1.70 -0.13", "O 0.03 0.00 2.04", "O -0.05 0.00 -2.14"]}, "Bader_charges_and_volumes_in_HSE06": "W +2.39 e and 12.8 Å³", "elastic_dipole_eV": {"HSE06": [6.4, 5.6, 12.3, 0.0, 0.8, 0.0], "DD-r²SCAN": [7.0, 6.4, 13.7, 0.0, 0.8, 0.0], "r²SCAN": [7.3, 6.9, 13.6, -0.3, 0.8, 0.0]}, "relaxation_volume_Å3": {"HSE06": 8.7, "DD-r²SCAN": 8.6, "r²SCAN": 9.3}, "relaxation_volume_with_the_Fermi_level_at_the_conduction_band_Å3": {"HSE06": 12.4, "DD-r²SCAN": 12.3, "r²SCAN": 12.4}, "slopes_of_the_formation_energy": {"meV_per_%_of_biaxial_strain": {"(0 0 1)": {"HSE06": 38, "DD-r²SCAN": 34, "r²SCAN": 24}}, "meV_per_%_of_strain_under_uniaxial_stress": {"[1 0 0]": {"HSE06": 10, "DD-r²SCAN": 8, "r²SCAN": 7}}}}], "levels": [{"transition": "(+3/+2)", "above_the_valence_band_eV": {"HSE06": 2.23, "DD-r²SCAN": 2.57, "r²SCAN": 1.4}, "growth_of_its_distance_from_the_valence_band_meV_per_GPa": {"HSE06": -34, "DD-r²SCAN": -30, "r²SCAN": -33}, "growth_of_its_distance_from_the_conduction_band_meV_per_GPa": {"HSE06": 57, "DD-r²SCAN": 53, "r²SCAN": 53}}, {"transition": "(+2/+1)", "notes": ["In r²SCAN it lies outside the gap."], "above_the_valence_band_eV": {"HSE06": 2.99, "DD-r²SCAN": 3.37, "r²SCAN": 2.15}, "growth_of_its_distance_from_the_valence_band_meV_per_GPa": {"HSE06": -17, "DD-r²SCAN": -15, "r²SCAN": -16}, "growth_of_its_distance_from_the_conduction_band_meV_per_GPa": {"HSE06": 40, "DD-r²SCAN": 38, "r²SCAN": 35}}], "agreement_of_the_methods": "Each of the defect's volumes and slopes has 3 methods. Of the 15 that aren't close to zero, they agree on every sign, and their range is a median 8% of the largest size. They agree on the order of the charges' volumes.", "series_in_HSE06": {"hydrostatic_pressure": {"volume_change_%": [-1.5, 0.0, 1.5], "pressure_GPa": [2.68, 0.0, -2.45], "band_gap_eV": [3.092, 3.032, 2.974], "charge_+3": {"change_in_formation_energy_meV": [269, 0, -264], "the_same_at_the_conduction_band_meV": [447, 0, -440], "mean_distance_from_W_to_its_4_nearest_O_Å": [1.803, 1.805, 1.808]}, "charge_+2": {"change_in_formation_energy_meV": [184, 0, -177], "the_same_at_the_conduction_band_meV": [304, 0, -294], "mean_distance_from_W_to_its_4_nearest_O_Å": [1.867, 1.87, 1.874]}, "charge_+1": {"change_in_formation_energy_meV": [143, 0, -136], "the_same_at_the_conduction_band_meV": [202, 0, -194], "mean_distance_from_W_to_its_4_nearest_O_Å": [1.941, 1.947, 1.952]}, "(+3/+2)_above_the_valence_band_eV": [2.146, 2.23, 2.317], "(+2/+1)_above_the_valence_band_eV": [2.945, 2.987, 3.029], "notes": ["At +1.5%, (+2/+1) lies in the conduction band, so the charge +1 isn't stable in the gap there, though the supercell holds it."]}, "biaxial_strain_on_(0 0 1)": {"strain_%": [-2.0, -1.0, 0.0, 1.0, 2.0], "stress_GPa": [-5.47, -2.64, 0.0, 2.47, 4.77], "volume_change_per_unit_strain": 0.71, "band_gap_eV": [3.303, 3.166, 3.032, 2.904, 2.783], "rise_of_the_valence_top_beyond_its_mean_slope_meV": [0, 0, 0, -1, -5], "charge_+3": {"change_in_formation_energy_meV": [-188, -92, 0, 85, 153], "the_same_at_the_conduction_band_meV": [623, 309, 0, -301, -595], "mean_distance_from_W_to_its_4_nearest_O_Å": [1.803, 1.804, 1.805, 1.806, 1.808]}, "charge_+2": {"change_in_formation_energy_meV": [-132, -67, 0, 66, 127], "the_same_at_the_conduction_band_meV": [409, 200, 0, -191, -372], "mean_distance_from_W_to_its_4_nearest_O_Å": [1.868, 1.869, 1.87, 1.872, 1.873]}, "charge_+1": {"change_in_formation_energy_meV": [-62, -34, 0, 39, 80], "the_same_at_the_conduction_band_meV": [208, 99, 0, -89, -170], "mean_distance_from_W_to_its_4_nearest_O_Å": [1.944, 1.945, 1.947, 1.948, 1.95]}, "(+3/+2)_above_the_valence_band_eV": [2.287, 2.255, 2.23, 2.212, 2.204], "(+2/+1)_above_the_valence_band_eV": [3.056, 3.02, 2.987, 2.96, 2.94], "notes": ["At +1% and +2%, (+2/+1) lies in the conduction band, so the charge +1 isn't stable in the gap there, though the supercell holds it."]}, "uniaxial_stress_along_[1 0 0]": {"strain_%": [-1.0, 0.0, 1.0], "stress_GPa": [-1.73, 0.0, 1.7], "volume_change_per_unit_strain": 0.24, "band_gap_eV": [3.063, 3.032, 3.002], "charge_+3": {"change_in_formation_energy_meV": [2, 0, -8], "the_same_at_the_conduction_band_meV": [94, 0, -99], "mean_distance_from_W_to_its_4_nearest_O_Å": [1.805, 1.805, 1.806]}, "charge_+2": {"change_in_formation_energy_meV": [-15, 0, 13], "the_same_at_the_conduction_band_meV": [46, 0, -48], "mean_distance_from_W_to_its_4_nearest_O_Å": [1.87, 1.87, 1.871]}, "charge_+1": {"change_in_formation_energy_meV": [-10, 0, 9], "the_same_at_the_conduction_band_meV": [21, 0, -21], "mean_distance_from_W_to_its_4_nearest_O_Å": [1.946, 1.947, 1.947]}, "(+3/+2)_above_the_valence_band_eV": [2.213, 2.23, 2.251], "(+2/+1)_above_the_valence_band_eV": [2.993, 2.987, 2.984]}}, "run_times": ["HSE06 relaxation and search for lower states of the perfect supercell, in the DFT code (168 atoms): 39 s on one H100.", "HSE06 relaxation and search for lower states, in the DFT code, 2 runs (168 atoms): 39 to 48 s each on one H100.", "HSE06 relaxations and searches for lower states under strain of the perfect supercell, in the DFT code, 3 runs (168 atoms): 62 to 110 s each on one H200.", "HSE06 relaxations and searches for lower states under strain, in the DFT code, 2 runs (168 atoms): 218 to 274 s each on one H200.", "HSE06 relaxation and search for lower states, in the DFT code (168 atoms): 35 s on one H200.", "HSE06 relaxations and searches for lower states under strain, in the DFT code (168 atoms): 224 s on one H100.", "DD-r²SCAN relaxation and search for lower states of the perfect supercell, in the DFT code (168 atoms): 48 s on one H200.", "DD-r²SCAN relaxation and search for lower states, in the DFT code, 2 runs (168 atoms): 58 to 82 s each on one H100.", "DD-r²SCAN relaxation and search for lower states, in the DFT code (168 atoms): 51 s on one H200.", "r²SCAN relaxation and search for lower states of the perfect supercell, in the DFT code (168 atoms): 88 s on 16 vCPUs (AMD EPYC).", "r²SCAN relaxation and search for lower states, in the DFT code, 3 runs (168 atoms): 178 to 315 s each on 16 vCPUs (AMD EPYC)."]}